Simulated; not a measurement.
{"series": "The cleavage of fcc crystals on (1 1 1), with Sn on their sites, 1 in 4 cells", "what_changes": "the crystal", "about": "These values are gathered from the members' own records, and the series may have further members that aren't given here. A pair of members is compared in the methods that have both. The methods disagree on it if two put it in opposite orders, each by more than any stated margin, and it's otherwise too close to tell if one is within that margin. Signs are counted likewise. A percentage is null where the mean size is within the margin. Agreement between methods doesn't show that they're right.", "quantities": [{"quantity": "the change in the relaxed work of separation, in eV for each guest", "methods_and_checks": ["The work of separation is the energy to part the crystal at a cut, per unit area, and so is the sum of the two new faces' energies. The rigid one moves the two sides apart with no atom relaxed, and the traction is its slope with the opening. The relaxed work's change for each guest is the guest's energy on the new face less that in the crystal, which is the segregation energy in Rice and Wang's theory of embrittlement. A negative one weakens the crystal. The number of guests is fixed, as in a fast fracture, and every cell is neutral. r²SCAN relaxed a member in VASP 6.6.1 (a patched build), and any other functional is a single point on its structures, strained to its own lattice but for HSE06 and r²SCAN+rVV10. On the cases calculated so far, the main method missed its check against published measurements, most of them taken from abstracts or at second hand: against solutes' measured enthalpies of segregation to elements' surfaces, the sign was right in 63 of 69. The size was off by 85% (0.33 eV) at the median of 30, and typically 1.7 times the measured one, and the order was right in 87% of the pairs whose measurements differ by over 30%."], "members": [{"member": "Cu", "r2SCAN": -1.62, "PBEsol": -1.52, "RPBE": -1.26, "r2SCAN+rVV10": -1.62}, {"member": "Rh", "r2SCAN": -1.25, "PBEsol": -1.33, "RPBE": -1.12, "r2SCAN+rVV10": -1.29}, {"member": "Ir", "r2SCAN": -1.77, "PBEsol": -1.82, "RPBE": -1.69, "r2SCAN+rVV10": -1.81}, {"member": "Au", "r2SCAN": -0.76, "PBEsol": -0.75, "RPBE": -0.55, "r2SCAN+rVV10": -0.8}], "agreement": {"margin": 0.03, "all methods": {"on_each_member's_sign": {"agree": 4, "disagree": 0}, "on_each_pair's_order": {"agree": 6, "disagree": 0}}, "PBEsol against r2SCAN": {"on_each_member's_sign": {"agree": 4, "disagree": 0}, "on_each_pair's_order": {"agree": 6, "disagree": 0}, "mean_difference": -0.005, "mean_absolute_difference_as_percent_of_the_mean_size": 4.4, "mean_absolute_difference_in_changes_between_members_as_percent_of_their_mean_size": 17.6}, "RPBE against r2SCAN": {"on_each_member's_sign": {"agree": 4, "disagree": 0}, "on_each_pair's_order": {"agree": 6, "disagree": 0}, "mean_difference": 0.195, "mean_absolute_difference_as_percent_of_the_mean_size": 14.4, "mean_absolute_difference_in_changes_between_members_as_percent_of_their_mean_size": 27.1}, "r2SCAN+rVV10 against r2SCAN": {"on_each_member's_sign": {"agree": 4, "disagree": 0}, "on_each_pair's_order": {"agree": 6, "disagree": 0}, "mean_difference": -0.03, "mean_absolute_difference_as_percent_of_the_mean_size": 2.2, "mean_absolute_difference_in_changes_between_members_as_percent_of_their_mean_size": 3.5}}}, {"quantity": "the change in the peak of the rigid traction, in per cent", "methods_and_checks": ["The work of separation is the energy to part the crystal at a cut, per unit area, and so is the sum of the two new faces' energies. The rigid one moves the two sides apart with no atom relaxed, and the traction is its slope with the opening. The relaxed work's change for each guest is the guest's energy on the new face less that in the crystal, which is the segregation energy in Rice and Wang's theory of embrittlement. A negative one weakens the crystal. The number of guests is fixed, as in a fast fracture, and every cell is neutral. r²SCAN relaxed a member in VASP 6.6.1 (a patched build), and any other functional is a single point on its structures, strained to its own lattice but for HSE06 and r²SCAN+rVV10. On the cases calculated so far, the main method missed its check against published measurements, most of them taken from abstracts or at second hand: against solutes' measured enthalpies of segregation to elements' surfaces, the sign was right in 63 of 69. The size was off by 85% (0.33 eV) at the median of 30, and typically 1.7 times the measured one, and the order was right in 87% of the pairs whose measurements differ by over 30%."], "members": [{"member": "Cu", "r2SCAN": -25.7, "PBEsol": -22.4, "RPBE": -23.9, "r2SCAN+rVV10": -23.6}, {"member": "Rh", "r2SCAN": -13.2, "PBEsol": -13.9, "RPBE": -14.3, "r2SCAN+rVV10": -12.7}, {"member": "Ir", "r2SCAN": -16.0, "PBEsol": -16.3, "RPBE": -17.3, "r2SCAN+rVV10": -15.3}, {"member": "Au", "r2SCAN": -24.9, "PBEsol": -21.7, "RPBE": -25.4, "r2SCAN+rVV10": -22.2}], "agreement": {"margin": 1.0, "all methods": {"on_each_member's_sign": {"agree": 4, "disagree": 0}, "on_each_pair's_order": {"agree": 5, "disagree": 1}}, "PBEsol against r2SCAN": {"on_each_member's_sign": {"agree": 4, "disagree": 0}, "on_each_pair's_order": {"agree": 5, "disagree": 0, "too_close_to_tell": 1}, "mean_difference": 1.37, "mean_absolute_difference_as_percent_of_the_mean_size": 9.4, "mean_absolute_difference_in_changes_between_members_as_percent_of_their_mean_size": 33.4}, "RPBE against r2SCAN": {"on_each_member's_sign": {"agree": 4, "disagree": 0}, "on_each_pair's_order": {"agree": 5, "disagree": 0, "too_close_to_tell": 1}, "mean_difference": -0.275, "mean_absolute_difference_as_percent_of_the_mean_size": 5.9, "mean_absolute_difference_in_changes_between_members_as_percent_of_their_mean_size": 21.3}, "r2SCAN+rVV10 against r2SCAN": {"on_each_member's_sign": {"agree": 4, "disagree": 0}, "on_each_pair's_order": {"agree": 5, "disagree": 0, "too_close_to_tell": 1}, "mean_difference": 1.5, "mean_absolute_difference_as_percent_of_the_mean_size": 7.5, "mean_absolute_difference_in_changes_between_members_as_percent_of_their_mean_size": 17.2}}}]}